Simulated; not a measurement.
{"material": "Pnma CaTiO₃(001) on P-4m2 InGaP₂(100) [zincblende (110)]", "family": "junctions of semiconductors and insulators", "design": {"substrate": "InGaP2", "film": "CaTiO3", "fit": 1}, "method": "One abrupt interface between two stoichiometric slabs in vacuum, at 0 K, with the film strained to the substrate. Indices are on the axes of each space group's standard setting. Each crystal was relaxed beforehand in r²SCAN+rVV10 in VASP. The learned potential PET-MAD ranked its faces and endings, and with D3 chose the arrangement, and but for magnetic metals and some other magnets set the film's thinning and inner displacements and each slab's far face, which DFT holds as they are. r²SCAN+rVV10 in our DFT code (PAW, 480 eV, dipole correction) relaxed up to 6 Å on each side of the interface, and the same atoms of each slab alone, for up to three pairs of endings. The values are those of the pair with the highest work of separation less the cost of its two cuts, which is the potential's less what the bare slabs gain in DFT. Band edges are those of the unstrained bulk crystals in HSE06, plus any spin–orbit shift from r²SCAN in VASP, lined up by the atoms' potentials in each slab's middle, and followed to the interface along any field there.", "check_against_measurements": {"summary": "The valence offsets were compared with published measurements on 103 pairs, whatever face was measured, and the conduction offsets on 40, many of them derived from measured gaps. They were 0.91 and 0.93 eV off (root mean square). Half of the valence offsets were within 0.38 eV, but 19 missed by over 1 eV, and the worst by 3.9 eV. Sorted afterwards, those with a face that is said to be made neutral by a partly filled plane, or with a warning of a field, did no better than predicting no change, and those with a gap of over 6 eV were about 1.2 eV off. The work and the dipole are unchecked. About a fifth of the library was added after this comparison: most of its magnets, ordered alloys and semimetals, every crystal of over 24 atoms, and those with Pr, Nd or a noble gas.", "properties": {"valence offset": {"bar": "missed, with a mean error in a change of 0.92 eV, against a bar of 0.35 and 1.76 for predicting no change", "least_change_taken_as_resolved": "0.95 eV"}, "conduction offset": {"bar": "missed, with a mean error in a change of 0.70 eV, against a bar of 0.35 and 1.42 for predicting no change", "least_change_taken_as_resolved": "0.95 eV"}}}, "warnings": ["Under this face, InGaP₂'s ordered cell has planes with unlike shares of In and Ga, where a random alloy's are alike. So its bare levels and the values belong to this ordering and ending, and needn't be the alloy's.", "InGaP₂ is a small ordered cell, which stands for a crystal whose mixed atoms are usually disordered. Its gap and band edges may differ from a random one's by a few tenths of an eV.", "Nothing tests how far the two crystals would react in time, or whether this interface could be grown. Other faces, endings or oxygen contents can give very different values."], "caution": "Some of these results are doubtful; see the notes after them.", "substrate": {"formula": "InGaP2", "space_group": "P-4m2", "lattice_lengths_A": [3.985, 3.985, 5.709], "face": "(100)", "cells_in_the_ending": 1, "outer_planes_before_relaxing": "GaP, InP at 2.0 Å", "on_the_relaxed_bare_face": "each element's outermost atom lies at a depth of 0.0 Å for P, 0.7 Å for Ga and 2.1 Å for In", "hse06_gap_eV": 1.78, "r2scan_rvv10_gap_without_spin_orbit_coupling_eV": 1.39, "spin_orbit_coupling_included": true, "bare_ionisation_energy_eV": 5.76, "bare_electron_affinity_eV": 3.98}, "film": {"formula": "CaTiO3", "space_group": "Pnma", "lattice_lengths_A": [5.444, 7.62, 5.363], "face": "(001)", "cells_in_the_ending": 1, "outer_planes_before_relaxing": "O₂, O at 0.7 Å, Ca₂Ti₂ at 1.1 Å, O at 1.5 Å", "on_the_relaxed_bare_face": "each element's outermost atom lies at a depth of 0.0 Å for O, 0.9 Å for Ca and 1.0 Å for Ti", "note": "The lattice lengths are the unstrained crystal's, and the bare levels the strained film's.", "hse06_gap_eV": 3.93, "r2scan_rvv10_gap_without_spin_orbit_coupling_eV": 2.82, "spin_orbit_coupling_included": false, "bare_ionisation_energy_eV": 6.89, "bare_electron_affinity_eV": 2.97}, "fit": "1 cell of CaTiO₃(001) on 2 of InGaP₂(100), with [100] along [001], in 45.5 Å² and 118 atoms; the film is strained by +4.9% and +4.6% in the plane and −2.9% along its normal", "values": {"valence_offset_eV": -3.13, "conduction_offset_eV": -0.98, "work_of_separation_J_per_m2": 1.27, "shortest_distance_across_A": 1.97, "interface_dipole_eV": -2.0, "alignment": "staggered (type II), with the lower conduction edge in CaTiO₃ and the higher valence edge in InGaP₂"}, "standard_errors": {"valence_offset_eV": 0.2, "conduction_offset_eV": 0.2, "interface_dipole_eV": 0.2}, "definitions": {"valence_offset_eV": "The film's valence edge less the substrate's.", "conduction_offset_eV": "The film's conduction edge less the substrate's.", "work_of_separation_J_per_m2": "The energy to part the interface into two relaxed slabs, with the film still strained.", "shortest_distance_across_A": "The shortest distance between an atom of the substrate and one of the film.", "interface_dipole_eV": "How far joining raises the film's levels against the substrate's, from where a common vacuum level puts them.", "standard_errors": "Rough allowances for tied endings, a field in a slab, charge in r²SCAN's bands or a semimetal's gap on the k-mesh. They aren't statistical, and leave out the method's own error."}, "search": ["the learned potential PET-MAD, with D3's dispersion, relaxed 32 placings of 2 pairs of endings, and has a work of separation of 1.35 J/m² for this one", "InGaP₂ ends, before relaxing and in one cell of its face, in GaP, InP at 2.0 Å", "CaTiO₃ ends, before relaxing and in one cell of its face, in O₂, O at 0.7 Å, Ca₂Ti₂ at 1.1 Å, O at 1.5 Å", "InGaP₂'s indices are on its ordered cell's axes, and its (100) is the (110) face of its parent zincblende"], "other_endings": ["in the same DFT with InGaP₂ ending in InP, GaP at 2.0 Å, which ranks 0.06 J/m² behind: valence offset −2.93 eV, conduction offset −0.78 eV, dipole −1.46 eV and work of separation 1.21 J/m², with a bare ionisation energy of 5.42 eV for InGaP₂ and O–In nearest across (its joined cell's furthest atom, of O, moved 0.66 Å; less sure, for a field in a slab and charge in r²SCAN's own bands)"], "bonding": "shortest distance across 1.97 Å (O–Ga, the film's atom first); contacts within 1.17 times their covalent radii and 0.7 Å of both atoms' shortest: O–Ga 4.4 per nm² at 1.97–1.98 Å, Ca–P 4.4 per nm² at 2.95–2.96 Å", "structure": {"cell_A": [[0.0, 5.709, 0.0], [-7.969, 0.0, 0.0], [0.0, 0.0, 56.0]], "symbols": "In P Ga P In P Ga P In P Ga P In P Ga P In P Ga P In P Ga P In P Ga P In P Ga P In P Ga P In P Ga P In P Ga P In P Ga P O O O Ca Ti Ti Ca O O O O O O Ca Ti Ti Ca O O O O O O Ca Ti Ti Ca O O O O O O Ca Ti Ti Ca O O O O O O Ca Ti Ti Ca O O O O O O Ca Ti Ti Ca O O O O O O Ca Ti Ti Ca O O O", "substrate_atoms": 48, "positions_from_the_learned_potential_A": [[-3.99, 5.31, 8.01], [-2.0, 3.95, 7.44], [-1.99, 2.84, 9.55], [-3.98, 1.53, 9.58], [-3.98, 5.7, 11.61], [-1.99, 4.13, 11.58], [-1.99, 2.85, 13.58], [-3.98, 1.55, 13.58], [-3.98, 0.0, 15.57], [-1.99, 4.16, 15.57], [-1.99, 2.85, 17.57], [-3.98, 1.55, 17.57], [-3.98, 0.0, 19.56], [-1.99, 4.16, 19.56], [-1.99, 2.85, 21.55], [-3.98, 1.55, 21.55], [-3.98, 0.0, 23.54], [-1.99, 4.16, 23.54], [-1.99, 2.84, 25.52], [-3.98, 1.54, 25.54], [-3.98, 0.03, 27.59], [-1.99, 4.19, 27.45], [-1.99, 2.78, 29.33], [-3.98, 1.47, 29.64], [-0.01, 5.31, 8.01], [-5.98, 3.95, 7.44], [-5.98, 2.84, 9.55], [-7.97, 1.53, 9.58], [-7.97, 5.7, 11.61], [-5.98, 4.13, 11.58], [-5.98, 2.85, 13.58], [0.0, 1.55, 13.58], [0.0, 0.0, 15.57], [-5.98, 4.16, 15.57], [-5.98, 2.85, 17.57], [0.0, 1.55, 17.57], [0.0, 0.0, 19.56], [-5.98, 4.16, 19.56], [-5.98, 2.85, 21.55], [0.0, 1.55, 21.55], [0.0, 0.0, 23.54], [-5.98, 4.16, 23.54], [-5.98, 2.84, 25.52], [-7.97, 1.53, 25.55], [-0.0, 0.02, 27.62], [-5.98, 4.19, 27.46], [-5.98, 2.78, 29.33], [-7.96, 1.48, 29.67], [-1.97, 1.23, 48.55], [-5.68, 1.22, 48.56], [-7.83, 2.89, 47.78], [-3.8, 5.58, 47.7], [-5.8, 2.66, 47.59], [-1.8, 2.67, 47.58], [-7.8, 0.29, 47.75], [-3.84, 3.16, 47.47], [-1.63, 4.77, 46.7], [-6.08, 4.75, 46.7], [-1.64, 1.83, 45.98], [-6.03, 1.82, 46.0], [-3.88, 0.18, 45.43], [-7.76, 3.21, 45.18], [-5.72, 5.66, 45.12], [-1.76, 5.67, 45.08], [-3.81, 2.57, 44.98], [-7.89, 5.62, 44.73], [-2.2, 4.12, 44.01], [-5.55, 4.11, 44.02], [-2.22, 1.28, 43.54], [-5.53, 1.26, 43.54], [-7.91, 2.77, 42.86], [-3.78, 5.43, 42.58], [-5.71, 2.84, 42.45], [-1.75, 2.84, 42.52], [-7.77, 0.33, 42.39], [-3.91, 3.03, 42.07], [-1.56, 4.59, 41.39], [-6.19, 4.57, 41.38], [-1.57, 1.72, 40.94], [-6.19, 1.71, 40.96], [-3.91, 0.16, 40.26], [-7.78, 3.19, 39.97], [-5.73, 5.7, 39.91], [-1.74, 0.01, 39.88], [-3.78, 2.58, 39.79], [-7.9, 5.64, 39.48], [-2.21, 4.12, 38.78], [-5.54, 4.11, 38.79], [-2.22, 1.28, 38.34], [-5.53, 1.26, 38.33], [-7.91, 2.77, 37.66], [-3.78, 5.43, 37.37], [-5.71, 2.84, 37.25], [-1.75, 2.84, 37.32], [-7.77, 0.33, 37.18], [-3.91, 3.03, 36.87], [-1.59, 4.58, 36.22], [-6.17, 4.58, 36.23], [-1.6, 1.71, 35.68], [-6.15, 1.69, 35.7], [-3.92, 0.17, 34.97], [-7.78, 3.24, 34.92], [-5.75, 0.01, 34.69], [-1.7, 0.02, 34.64], [-3.73, 2.59, 34.69], [-7.88, 5.58, 34.36], [-2.08, 3.99, 33.7], [-5.69, 3.95, 33.76], [-2.03, 0.92, 32.92], [-5.76, 0.84, 32.89], [-7.87, 2.82, 32.65], [-3.76, 5.25, 31.92], [-5.7, 2.73, 32.37], [-1.71, 2.76, 32.37], [-7.68, 5.31, 31.94], [-3.9, 2.77, 32.36], [-1.87, 3.9, 30.92], [-5.97, 3.89, 30.93]], "relaxed_positions_A": [[-3.99, 5.31, 8.01], [-2.0, 3.95, 7.44], [-1.99, 2.84, 9.55], [-3.98, 1.53, 9.58], [-3.98, 5.7, 11.61], [-1.99, 4.13, 11.58], [-1.99, 2.85, 13.58], [-3.98, 1.55, 13.58], [-3.98, 0.0, 15.57], [-1.99, 4.16, 15.57], [-1.99, 2.85, 17.57], [-3.98, 1.55, 17.57], [-3.98, 0.0, 19.56], [-1.99, 4.16, 19.56], [-1.99, 2.85, 21.55], [-3.98, 1.55, 21.55], [-3.98, 0.0, 23.54], [-1.99, 4.16, 23.54], [-1.99, 2.85, 25.52], [-3.99, 1.54, 25.55], [-3.99, 0.04, 27.6], [-2.0, 4.19, 27.47], [-1.99, 2.79, 29.34], [-3.98, 1.47, 29.67], [-0.01, 5.31, 8.01], [-5.98, 3.95, 7.44], [-5.98, 2.84, 9.55], [-7.97, 1.53, 9.58], [-7.97, 5.7, 11.61], [-5.98, 4.13, 11.58], [-5.98, 2.85, 13.58], [0.0, 1.55, 13.58], [0.0, 0.0, 15.57], [-5.98, 4.16, 15.57], [-5.98, 2.85, 17.57], [0.0, 1.55, 17.57], [0.0, 0.0, 19.56], [-5.98, 4.16, 19.56], [-5.98, 2.85, 21.55], [0.0, 1.55, 21.55], [0.0, 0.0, 23.54], [-5.98, 4.16, 23.54], [-5.98, 2.85, 25.52], [-7.97, 1.53, 25.56], [-0.0, 0.03, 27.63], [-5.98, 4.19, 27.47], [-5.98, 2.79, 29.34], [-7.97, 1.49, 29.7], [-1.97, 1.21, 48.55], [-5.68, 1.2, 48.56], [-7.83, 2.87, 47.78], [-3.8, 5.56, 47.7], [-5.8, 2.64, 47.59], [-1.81, 2.65, 47.58], [-7.8, 0.27, 47.75], [-3.85, 3.14, 47.46], [-1.64, 4.75, 46.7], [-6.08, 4.73, 46.7], [-1.64, 1.82, 45.98], [-6.03, 1.8, 46.0], [-3.88, 0.16, 45.43], [-7.76, 3.19, 45.18], [-5.72, 5.64, 45.12], [-1.77, 5.65, 45.08], [-3.81, 2.55, 44.98], [-7.89, 5.6, 44.72], [-2.2, 4.1, 44.01], [-5.55, 4.09, 44.02], [-2.22, 1.26, 43.54], [-5.53, 1.24, 43.54], [-7.91, 2.75, 42.86], [-3.78, 5.41, 42.58], [-5.72, 2.82, 42.45], [-1.75, 2.82, 42.52], [-7.77, 0.31, 42.39], [-3.92, 3.01, 42.07], [-1.56, 4.57, 41.39], [-6.19, 4.55, 41.38], [-1.57, 1.7, 40.93], [-6.19, 1.69, 40.95], [-3.91, 0.15, 40.26], [-7.78, 3.17, 39.97], [-5.73, 5.68, 39.91], [-1.74, -0.01, 39.88], [-3.78, 2.56, 39.78], [-7.9, 5.62, 39.48], [-2.21, 4.1, 38.78], [-5.54, 4.09, 38.79], [-2.22, 1.26, 38.33], [-5.53, 1.24, 38.33], [-7.91, 2.75, 37.66], [-3.78, 5.41, 37.37], [-5.72, 2.82, 37.25], [-1.75, 2.82, 37.32], [-7.77, 0.31, 37.18], [-3.92, 3.01, 36.87], [-1.59, 4.55, 36.24], [-6.17, 4.55, 36.25], [-1.6, 1.69, 35.7], [-6.15, 1.68, 35.72], [-3.92, 0.15, 34.99], [-7.79, 3.22, 34.91], [-5.75, -0.02, 34.68], [-1.71, -0.0, 34.64], [-3.73, 2.56, 34.68], [-7.88, 5.57, 34.39], [-2.05, 3.97, 33.72], [-5.7, 3.94, 33.77], [-2.03, 0.91, 32.95], [-5.76, 0.84, 32.92], [-7.87, 2.83, 32.64], [-3.76, 5.24, 31.9], [-5.7, 2.74, 32.35], [-1.71, 2.76, 32.34], [-7.69, 5.3, 31.94], [-3.89, 2.78, 32.37], [-1.86, 3.94, 30.94], [-5.94, 3.93, 30.95]], "largest_force_eV_per_A": 0.014}, "notes_on_the_results": {"warnings": ["The slab of CaTiO₃ carries a field, by which its levels are put 0.48 eV higher at the interface than in its middle. The values are less sure for that.", "In r²SCAN's narrower gaps the two crystals' bands overlap, so charge that passes between them may make the offsets too small."]}, "run_times": ["structure search with the learned potential PET-MAD and D3 (118 atoms): 419 s on 16 vCPUs (AMD EPYC).", "r²SCAN+rVV10 potentials and edges of a bulk crystal in our DFT code, 2 runs (4 to 20 atoms): 5 to 10 s each on 16 vCPUs (AMD EPYC).", "HSE06 band edges of a bulk crystal in our DFT code (4 atoms): 8 s on 16 vCPUs (AMD EPYC).", "HSE06 band edges of a bulk crystal in our DFT code (20 atoms): 12 s on 60 vCPUs (AMD EPYC).", "r²SCAN+rVV10 relaxation of a slab in our DFT code, 5 runs (48 to 118 atoms): 33 to 201 s each on 16 vCPUs (AMD EPYC).", "r²SCAN+rVV10 single point of a slab in our DFT code, 5 runs (48 to 118 atoms): 27 to 115 s each on 16 vCPUs (AMD EPYC, Intel Xeon)."]}